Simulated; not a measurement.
{"series": "Wet etching by H₂PO₄⁻, with 3 further water molecules: M(OH)₃–OM(OH)₃", "what_changes": "the element M", "about": "These values are gathered from the members' own records, and the series may have further members that aren't given here. A pair of members is compared in the methods that have both. The methods disagree on it if two put it in opposite orders, each by more than any stated margin, and it's otherwise too close to tell if one is within that margin. Signs are counted likewise. A percentage is null where the mean size is within the margin. Agreement between methods doesn't show that they're right.", "quantities": [{"quantity": "the free-energy barrier at 25 °C, in kJ/mol, as the largest rise from the separate reactants, their complex or an intermediate", "methods_and_checks": ["Each cluster is a free molecule, whose name gives the bond that breaks after a dash, or as atoms 1 and 2 of its SMILES, and one step's rate isn't a film's etch rate. The functionals' values are def2-TZVPD single points by PySCF 2.15.1, in SMD water unless another continuum is named, on B3LYP-D4's structures, which a learned potential proposed, and with B3LYP-D4's vibrations. Any CCSD(T) is Psi4 1.11's DLPNO, with MP2's correction to the basis limit and ωB97M-V's solvation. The separate reactants are the cluster alone, and the etchant with its waters, each at 1 mol/L but for water, which is pure. Every method's barrier is along the path whose top is the lowest found by ωB97M-V, though it may start from a minimum beside that path, and every method's highest free energy is on that same path, which needn't be the lowest by the other methods. These calculations missed their check against measurements. ωB97M-V's barriers are 13 kJ/mol (17%) off on average for molecules in water, and order 49 of 53 clearly different pairs rightly, but its differences are about as far off as the measured ones are large. Against films' etch rates it's 27 kJ/mol (30%) off for Si, Ge and their compounds, and 44 (54%) too low for metals' oxides. It orders only 24 of 35 clear pairs of films rightly, and wrongly makes nitride faster than silica in dilute HF, and Ge slower than Si in H₂O₂.", {"for": ["Sn(OH)₃–OSn(OH)₃", "Ti(OH)₃–OTi(OH)₃", "Zr(OH)₃–OZr(OH)₃", "Hf(OH)₃–OHf(OH)₃"], "about": "A metal starts with at most four neighbours here, fewer than it has in many solids, and so may react far more easily than its film. Its levels include its uptake of water, which is taken to be fast, so they aren't like for like with a nonmetal's. It can take up only the case's own few waters, which it shares with any second metal, so it may still have too few."}], "members": [{"member": "Si(OH)₃–OSi(OH)₃", "note": "Associative.", "ωB97M-V": 65.9, "PBE0-D3(BJ)": 68.6, "r²SCAN-D4": 64.6, "LC-ωPBE-D3(BJ)": 64.7, "ωB97M-V in C-PCM": 67.9}, {"member": "Ge(OH)₃–OGe(OH)₃", "note": "Associative.", "ωB97M-V": 36.3, "PBE0-D3(BJ)": 43.2, "r²SCAN-D4": 34.4, "LC-ωPBE-D3(BJ)": 37.9, "ωB97M-V in C-PCM": 45.3}, {"member": "Sn(OH)₃–OSn(OH)₃", "note": "Binding first. Its record lists a doubt.", "ωB97M-V": 43.1, "PBE0-D3(BJ)": 36.1, "r²SCAN-D4": 41.6, "LC-ωPBE-D3(BJ)": 41.2, "ωB97M-V in C-PCM": 39.9}, {"member": "Ti(OH)₃–OTi(OH)₃", "note": "Binding first.", "ωB97M-V": 50.9, "r²SCAN-D4": 57.2, "LC-ωPBE-D3(BJ)": 51.0, "ωB97M-V in C-PCM": 59.6}, {"member": "Zr(OH)₃–OZr(OH)₃", "note": "Binding first.", "ωB97M-V": 46.2, "PBE0-D3(BJ)": 42.6, "r²SCAN-D4": 41.9, "LC-ωPBE-D3(BJ)": 44.3, "ωB97M-V in C-PCM": 54.4}, {"member": "Hf(OH)₃–OHf(OH)₃", "note": "Binding first.", "ωB97M-V": 43.7, "PBE0-D3(BJ)": 37.9, "r²SCAN-D4": 39.1, "LC-ωPBE-D3(BJ)": 43.1, "ωB97M-V in C-PCM": 59.1}]}, {"quantity": "the path's highest free energy above the separate reactants at 25 °C, in kJ/mol", "methods_and_checks": ["Each cluster is a free molecule, whose name gives the bond that breaks after a dash, or as atoms 1 and 2 of its SMILES, and one step's rate isn't a film's etch rate. The functionals' values are def2-TZVPD single points by PySCF 2.15.1, in SMD water unless another continuum is named, on B3LYP-D4's structures, which a learned potential proposed, and with B3LYP-D4's vibrations. Any CCSD(T) is Psi4 1.11's DLPNO, with MP2's correction to the basis limit and ωB97M-V's solvation. The separate reactants are the cluster alone, and the etchant with its waters, each at 1 mol/L but for water, which is pure. Every method's barrier is along the path whose top is the lowest found by ωB97M-V, though it may start from a minimum beside that path, and every method's highest free energy is on that same path, which needn't be the lowest by the other methods. These calculations missed their check against measurements. ωB97M-V's barriers are 13 kJ/mol (17%) off on average for molecules in water, and order 49 of 53 clearly different pairs rightly, but its differences are about as far off as the measured ones are large. Against films' etch rates it's 27 kJ/mol (30%) off for Si, Ge and their compounds, and 44 (54%) too low for metals' oxides. It orders only 24 of 35 clear pairs of films rightly, and wrongly makes nitride faster than silica in dilute HF, and Ge slower than Si in H₂O₂.", {"for": ["Sn(OH)₃–OSn(OH)₃", "Ti(OH)₃–OTi(OH)₃", "Zr(OH)₃–OZr(OH)₃", "Hf(OH)₃–OHf(OH)₃"], "about": "A metal starts with at most four neighbours here, fewer than it has in many solids, and so may react far more easily than its film. Its levels include its uptake of water, which is taken to be fast, so they aren't like for like with a nonmetal's. It can take up only the case's own few waters, which it shares with any second metal, so it may still have too few."}], "members": [{"member": "Si(OH)₃–OSi(OH)₃", "ωB97M-V": 55.5, "PBE0-D3(BJ)": 49.3, "r²SCAN-D4": 44.0, "LC-ωPBE-D3(BJ)": 53.1, "ωB97M-V in C-PCM": 46.5}, {"member": "Ge(OH)₃–OGe(OH)₃", "ωB97M-V": 23.4, "PBE0-D3(BJ)": 20.4, "r²SCAN-D4": 7.8, "LC-ωPBE-D3(BJ)": 24.7, "ωB97M-V in C-PCM": 13.8}, {"member": "Sn(OH)₃–OSn(OH)₃", "ωB97M-V": -81.5, "PBE0-D3(BJ)": -71.2, "r²SCAN-D4": -96.8, "LC-ωPBE-D3(BJ)": -83.8, "ωB97M-V in C-PCM": -95.1}, {"member": "Ti(OH)₃–OTi(OH)₃", "ωB97M-V": 7.3, "r²SCAN-D4": 4.4, "LC-ωPBE-D3(BJ)": 6.3, "ωB97M-V in C-PCM": 2.3}, {"member": "Zr(OH)₃–OZr(OH)₃", "ωB97M-V": -68.0, "PBE0-D3(BJ)": -50.2, "r²SCAN-D4": -68.4, "LC-ωPBE-D3(BJ)": -70.5, "ωB97M-V in C-PCM": -106.2}, {"member": "Hf(OH)₃–OHf(OH)₃", "ωB97M-V": -87.3, "PBE0-D3(BJ)": -69.3, "r²SCAN-D4": -86.2, "LC-ωPBE-D3(BJ)": -89.9, "ωB97M-V in C-PCM": -124.0}]}]}